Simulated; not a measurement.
{"formula": "AcAuZn", "space_group": "P6_3/mmc", "property": "Bader charges", "method": {"name": "r²SCAN, with Bader's analysis of the density", "program": "our DFT code", "known_error": "In our tests on over 100 crystals, our DFT code's and VASP's mean charges of an element differed by 0.01 e in the median, and by about 0.3 e at most, in perchlorates, where our DFT code's match a calculation with all the electrons."}, "notes": ["A Bader charge is not an oxidation state: in a salt it's usually smaller, and in an alloy it also counts how the atoms share the space.", "Our own script averages the atoms' charges, and gives any maximum of the density on a bond between two like atoms of a non-metal or metalloid to those atoms.", "Electrons between the atoms, as in an electride, count as an atom's unless the density has a maximum there.", "The values leave out spin–orbit coupling."], "values": {"mean_charges_e": {"Ac": 1.68, "Au": -1.46, "Zn": -0.22}, "mean_basin_volumes_Å3": {"Ac": 26.1, "Au": 30.5, "Zn": 19.7}}, "structure": {"cell": {"a": 4.655, "c": 8.136}, "sites": [["Ac", "2a", 0, 0, 0], ["Au", "2c", "1/3", "2/3", 0.25], ["Zn", "2d", "1/3", "2/3", 0.75]], "relaxed_in": "r²SCAN", "starting_structure": "a guess, made by putting other elements into another crystal's structure, and relaxing or resizing it with learned potentials"}, "ground_state": {"method": "r²SCAN", "program": "our DFT code", "energy_above_hull_meV_per_atom": 0, "magnetic_order": "none"}, "run_times": {"this_property": ["Our DFT code, r²SCAN single point with Bader charges (6 atoms, 726 k-points): 45 s on 4 vCPUs (Intel Xeon)."]}}